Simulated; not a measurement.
{"formula": "Rb2Li3AlO4", "space_group": "Ibam", "property": "orbital make-up of the electronic states", "method": {"name": "r²SCAN, with Löwdin's projections of the states", "program": "our DFT code", "known_error": "In our tests on 61 crystals, our DFT code and VASP agreed within 0.05 eV on a centre and 1 point on a share nine times in ten, but another choice of orbitals often changes a share by 10 to 60% of itself, and typically moves a centre by 0.1 eV, or by 0.3 for an early metal's d and 0.7 for a metal's p."}, "notes": ["Our DFT code projects the states on free atoms' orbitals, made orthogonal by Löwdin's method, and our own script averages over energy, so counts and shares are approximate.", "A shell's centre is the mean energy of the middle 80% of its filled states, over all its element's atoms, and its marks are the means around their 10% and 90% points. Its count includes its share of the bonds, so a formally empty shell has one too.", "What a shell has below the lowest energy that is counted, as in the 2s bands of N, O and F, is left out, so its count can be short.", "Energies are from the valence-band top, and states are counted down to −12 eV, or −17 for Rb 4p. A shell may have gaps between its marks, so its centre is a mean and needn't be a level. Weight in a distant band can pull a mark far out, and the centre too.", "The shares of the highest filled and the lowest empty state are means over any states that are degenerate with them. Those within 0.3 eV can differ, since a flatter band nearby can outweigh that state.", "These states are calculated without spin–orbit coupling, which would split Rb 4p.", "The remaining notes are on the crystal's structure and ground state.", "The gap in r²SCAN is typically 20 to 30% too narrow, by our tests."], "caution": "Some of these results are doubtful; see the notes after them.", "values": {"filled_shells": {"Rb 4p": {"electrons_per_atom": 5.9, "centre_eV": -10.03, "lower_mark_eV": -10.6, "upper_mark_eV": -9.4}, "Al 3p": {"electrons_per_atom": 0.8, "centre_eV": -2.36, "lower_mark_eV": -4.7, "upper_mark_eV": -1.8}, "O 2p": {"electrons_per_atom": 5.4, "centre_eV": -1.36, "lower_mark_eV": -2.9, "upper_mark_eV": -0.4}}, "shares_within_0.3_eV_of_the_valence_band_top_percent": {"O 2p": 97, "the rest": 3}, "shares_within_0.3_eV_of_the_conduction_band_bottom_percent": {"O 2p": 3, "the rest": 97}, "shares_of_the_highest_filled_state_percent": {"O 2p": 99, "the rest": 1}, "shares_of_the_lowest_empty_state_percent": {"O 2p": 1, "the rest": 99}}, "structure": {"cell": {"a": 4.848, "b": 9.602, "c": 11.352}, "sites": [["Rb", "8j", 0.2311, 0.1298, 0], ["Li", "4a", 0, 0, 0.25], ["Li", "8g", 0, 0.239, 0.25], ["Al", "4b", 0.5, 0, 0.25], ["O", "16k", 0.225, 0.3857, 0.1726]], "relaxed_in": "r²SCAN", "starting_structure": "a guess, made by putting other elements into another crystal's structure, and relaxing or resizing it with learned potentials"}, "ground_state": {"method": "r²SCAN", "program": "our DFT code", "energy_above_hull_meV_per_atom": 0, "magnetic_order": "none"}, "notes_on_the_results": {"notes": ["The highest energy at which Rb 4p holds most of the states is −9.28 eV, and the next band begins 5.55 eV above that.", "The rest of the states lies in shells that aren't named, such as most elements' outer s, or in no orbital, as between the atoms. At the conduction-band bottom it is so large that the named shells are a poor description. Most metals' empty p shells aren't projected on, so their neighbours' counts and shares take in part of that weight."]}, "run_times": {"this_property": ["Our DFT code, r²SCAN single point with density of states (20 atoms, 6×6×6 k-mesh, 13×13×13 k-mesh for the density of states): 72 s on 16 vCPUs (Intel Xeon)."]}}